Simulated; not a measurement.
{"title": "Ordered monolayers of R–SH (R = pentafluorophenyl) on bare Cu(111)", "method": "Plane-wave PAW DFT in VASP 6.6.1, at 0 K with no vibrations. rev-vdW-DF2 relaxed the structures, and r²SCAN+rVV10, optB88-vdW and BEEF-vdW are single points on those. The three vdW-DFs use VASP's recommended PAW datasets at 500 eV, and r²SCAN+rVV10 harder ones at 600 eV. The single points have real-space projectors, a dipole correction and on a metal a finer mesh of k-points than the relaxations. Smearing is Gaussian, of 0.15 eV on a metal and otherwise 0.03, and energies are extrapolated to none. At each density, rigid molecules with extended chains were packed from random starts, the learned potential PET-MAD-S with D3 relaxed and varied the best of those, and DFT relaxed the lowest few. The free molecule is the lowest of up to four conformers, with its chain extended.", "known_errors": "This kind of calculation missed our marks against measured monolayers, each of which was compared at its measured density, or else at the one with the lowest energy per molecule. For 33 layers the change of work function was off by 0.5 to 0.6 eV (69 to 87%, by the functional), mostly too negative, which is about as poor as guessing one value. Only 8 of those were measured from a clean face, and there rev-vdW-DF2 was off by 0.4 eV (56%). The tilts of 22 were off by 23° (109%), mostly too large. The thicknesses of 13 were off by 18%, and the densities of 18 by 19%, both mostly too small. The energies are unchecked. A second, harder search of 55 random layers found a packing over 0.1 eV lower for 3 of them, by up to 0.3 eV (16%). It moved their changes of work function, which depend strongly on the packing, by about 0.14 eV (12%) on average, and by up to 1.6 eV. Finer k-points moved 16 layers' energies by at most 0.02 eV (0.3% on average). The layer is a perfect crystal with at most three molecules in its cell, on a flat face. So small a cell can space the heads unevenly, which overstates a layer's crowding. A real layer has disordered chains, domains and pinholes, and may rebuild the face, as thiolates do on Cu, Ag and Au by binding adatoms. The search started from the stated form of the head, with acidic protons free to move, so another form may be lower. No barrier to forming the layer, or to its falling apart, was calculated. The energies leave out the entropy that a gas loses on binding, and any solvent, so they don't by themselves say which density forms. ", "face": {"name": "bare Cu(111)", "made": "The slab was cut from the bulk crystal, with 4 atomic layers. The lowest 2 are held at the bulk's places. It keeps the lattice constants of r²SCAN+rVV10, and was relaxed again in each layer's own cell."}, "molecule": {"formula": "C₆HF₅S", "smiles": "Sc1c(F)c(F)c(F)c(F)c1F", "R": "pentafluorophenyl"}, "equation": "R–SH → RS* + ½ H₂", "notation": "* marks what is on the face, and a negative energy is downhill from the clean face and the gas. A tilt is from the face's normal, and the thickness runs from the clean face's highest atom to each molecule's highest, both other than H, and is averaged over the cell's molecules. The change of work function is that of the vacuum level over the face, against that under the slab.", "layers": [{"molecules_per_nm²": 3.64, "area_per_molecule_Å²": 27.4, "molecules_in_the_cell": 2, "k_points": "5×7", "energy_of_the_equation_per_molecule_eV": {"rev-vdW-DF2": -1.27, "r²SCAN+rVV10": -1.67, "optB88-vdW": -1.42, "BEEF-vdW": -0.86}, "energy_per_area_in_rev-vdW-DF2_eV_per_nm²": -4.6, "change_of_work_function_eV": {"rev-vdW-DF2": 0.24, "r²SCAN+rVV10": 0.17, "optB88-vdW": 0.32, "BEEF-vdW": 0.43}, "work_function_of_the_clean_slab_eV": {"rev-vdW-DF2": 5.08, "r²SCAN+rVV10": 4.98, "optB88-vdW": 5.09, "BEEF-vdW": 5.0}, "tilt_of_each_tail_degrees": [38, 38], "thickness_Å": 6.4, "each_molecule's_bonds_to_the_face_Å": ["S–Cu 2.32, S–Cu 2.32, S–Cu 2.41", "S–Cu 2.32, S–Cu 2.32, S–Cu 2.42"], "packings_relaxed_with_the_potential": 65, "DFT's_other_packings_above_it_eV_per_molecule": [0.0, 0.01]}, {"molecules_per_nm²": 3.04, "area_per_molecule_Å²": 32.9, "molecules_in_the_cell": 1, "k_points": "6×8", "energy_of_the_equation_per_molecule_eV": {"rev-vdW-DF2": -1.39, "r²SCAN+rVV10": -1.74, "optB88-vdW": -1.56, "BEEF-vdW": -1.04}, "energy_per_area_in_rev-vdW-DF2_eV_per_nm²": -4.2, "change_of_work_function_eV": {"rev-vdW-DF2": 0.24, "r²SCAN+rVV10": 0.19, "optB88-vdW": 0.3, "BEEF-vdW": 0.41}, "work_function_of_the_clean_slab_eV": {"rev-vdW-DF2": 5.05, "r²SCAN+rVV10": 4.94, "optB88-vdW": 5.07, "BEEF-vdW": 4.97}, "tilt_of_each_tail_degrees": [47], "thickness_Å": 5.8, "each_molecule's_bonds_to_the_face_Å": ["S–Cu 2.29, S–Cu 2.30, S–Cu 2.88"], "packings_relaxed_with_the_potential": 53, "DFT's_other_packings_above_it_eV_per_molecule": [0.1, 0.19]}, {"molecules_per_nm²": 2.6, "area_per_molecule_Å²": 38.4, "molecules_in_the_cell": 1, "k_points": "7×7", "energy_of_the_equation_per_molecule_eV": {"rev-vdW-DF2": -1.31, "r²SCAN+rVV10": -1.69, "optB88-vdW": -1.46, "BEEF-vdW": -0.96}, "energy_per_area_in_rev-vdW-DF2_eV_per_nm²": -3.4, "change_of_work_function_eV": {"rev-vdW-DF2": 0.13, "r²SCAN+rVV10": 0.07, "optB88-vdW": 0.18, "BEEF-vdW": 0.29}, "work_function_of_the_clean_slab_eV": {"rev-vdW-DF2": 5.08, "r²SCAN+rVV10": 4.97, "optB88-vdW": 5.08, "BEEF-vdW": 4.99}, "tilt_of_each_tail_degrees": [51], "thickness_Å": 5.5, "each_molecule's_bonds_to_the_face_Å": ["S–Cu 2.30, S–Cu 2.30"], "packings_relaxed_with_the_potential": 50, "DFT's_other_packings_above_it_eV_per_molecule": [0.0, 0.0]}], "between_the_densities": {"molecules_per_nm²_with_the_lowest_energy_per_molecule": {"rev-vdW-DF2": 3.04, "r²SCAN+rVV10": 3.04, "optB88-vdW": 3.04, "BEEF-vdW": 3.04}, "one_density_is_within_0.05_eV_of_the_lowest_in_every_method": true, "energy_of_each_added_molecule_eV": {"from 2.60 to 3.04 per nm²": {"rev-vdW-DF2": -1.9, "r²SCAN+rVV10": -2.0, "optB88-vdW": -2.2, "BEEF-vdW": -1.5}, "from 3.04 to 3.64 per nm²": {"rev-vdW-DF2": -0.6, "r²SCAN+rVV10": -1.3, "optB88-vdW": -0.7, "BEEF-vdW": 0.1}}, "note": "An added molecule's energy is a small difference between two layers, which magnifies their errors several times."}, "structure_of_one_layer": {"molecules_per_nm²": 3.64, "cell_Å": [[-7.552, 4.36, 0.0], [-5.035, -4.36, 0.0], [0.0, 0.0, 30.0]], "atoms_Å": ["Cu -6.29 3.63 1.00 held", "Cu -5.04 2.91 3.06 held", "Cu -3.80 2.20 5.15", "Cu -7.59 -2.90 7.19", "Cu -10.07 1.45 1.00 held", "Cu -8.81 0.73 3.06 held", "Cu -7.57 0.00 5.20", "Cu -6.30 -0.73 7.25", "Cu -8.81 -0.73 1.00 held", "Cu -7.55 -1.45 3.06 held", "Cu -6.30 -2.17 5.13", "Cu -5.09 -2.97 7.27", "Cu -7.55 1.45 1.00 held", "Cu -6.29 0.73 3.06 held", "Cu -5.05 -0.00 5.13", "Cu -3.76 -0.66 7.27", "Cu -2.52 1.45 1.00 held", "Cu -1.26 0.73 3.06 held", "Cu -0.02 0.02 5.15", "Cu -11.36 -0.72 7.19", "Cu -6.29 -0.73 1.00 held", "Cu -5.04 -1.45 3.06 held", "Cu -3.79 -2.18 5.20", "Cu -10.08 1.45 7.25", "Cu -5.04 1.45 1.00 held", "Cu -3.78 0.73 3.06 held", "Cu -2.55 -0.00 5.15", "Cu -1.29 -0.72 7.20", "Cu -5.04 -2.91 1.00 held", "Cu -11.33 0.73 3.06 held", "Cu -10.08 0.01 5.13", "Cu -8.87 -0.79 7.27", "Cu -3.78 -0.73 1.00 held", "Cu -2.52 -1.45 3.06 held", "Cu -8.83 2.18 5.13", "Cu -7.53 1.52 7.27", "Cu -1.26 -0.73 1.00 held", "Cu -7.55 2.91 3.06 held", "Cu -6.32 2.18 5.15", "Cu -5.07 1.46 7.20", "S -8.71 0.66 9.07", "C -9.74 1.26 10.38", "C -9.53 2.53 10.94", "F -8.62 3.35 10.38", "C -10.25 2.96 12.05", "F -10.04 4.16 12.61", "C -11.22 2.12 12.60", "F -11.94 2.54 13.67", "C -11.46 0.86 12.05", "F -12.40 0.08 12.61", "C -10.73 0.45 10.94", "F -10.99 -0.75 10.38", "S -4.92 -1.53 9.07", "C -5.97 -0.92 10.37", "C -5.76 0.35 10.93", "F -4.84 1.17 10.37", "C -6.48 0.78 12.04", "F -6.27 1.98 12.60", "C -7.45 -0.06 12.60", "F -8.17 0.36 13.66", "C -7.69 -1.32 12.05", "F -8.63 -2.10 12.60", "C -6.96 -1.73 10.94", "F -7.21 -2.93 10.38"]}, "run_times": ["rev-vdW-DF2 relaxation of a molecule in VASP, with the learned potential PET-MAD-S choosing the steps (13 atoms): 239 s on 32 vCPUs (AMD EPYC).", "single points of a molecule in VASP, in rev-vdW-DF2, optB88-vdW, BEEF-vdW (13 atoms): 351 s on 32 vCPUs (AMD EPYC).", "single points of a molecule in VASP, in r²SCAN+rVV10 (13 atoms): 213 s on 32 vCPUs (AMD EPYC).", "rev-vdW-DF2 relaxation of a molecule in VASP, with the learned potential PET-MAD-S choosing the steps (2 atoms): 160 s on 8 vCPUs (AMD EPYC).", "single points of a molecule in VASP, in rev-vdW-DF2, optB88-vdW, BEEF-vdW (2 atoms): 206 s on 8 vCPUs (AMD EPYC).", "single points of a molecule in VASP, in r²SCAN+rVV10 (2 atoms): 183 s on 8 vCPUs (AMD EPYC).", "search over packings with the learned potential PET-MAD-S and D3 (64 atoms): 620 s on 32 vCPUs (AMD EPYC).", "rev-vdW-DF2 relaxation in VASP, with the learned potential PET-MAD-S choosing the steps, 3 runs (64 atoms): 3,082 to 4,018 s each on 32 vCPUs (AMD EPYC).", "rev-vdW-DF2 relaxation in VASP, with the learned potential PET-MAD-S choosing the steps, 13 runs (24 to 40 atoms): 900 to 8,205 s each on 16 vCPUs (AMD EPYC, Intel Xeon).", "single points in VASP, in rev-vdW-DF2, optB88-vdW, BEEF-vdW, 2 runs (64 atoms): 2,315 to 3,329 s each on 32 vCPUs (AMD EPYC).", "single points in VASP, in rev-vdW-DF2, optB88-vdW, BEEF-vdW, 6 runs (24 to 40 atoms): 1,630 to 3,116 s each on 16 vCPUs (AMD EPYC, Intel Xeon).", "single points in VASP, in r²SCAN+rVV10, 6 runs (24 to 64 atoms): 1,130 to 4,374 s each on 32 vCPUs (AMD EPYC).", "single points in VASP, in rev-vdW-DF2, with spin (64 atoms): 905 s on 32 vCPUs (AMD EPYC).", "search over packings with the learned potential PET-MAD-S and D3, 2 runs (36 to 40 atoms): 187 to 195 s each on 16 vCPUs (AMD EPYC).", "single points in VASP, in rev-vdW-DF2, with spin, 2 runs (36 to 40 atoms): 808 to 1,062 s each on 16 vCPUs (AMD EPYC)."]}